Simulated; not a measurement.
{"formula": "KPd2(PO4)3", "space_group": "R-3", "property": "effective masses", "method": {"name": "r²SCAN without spin–orbit coupling or phonons, as the bare bands' conductivity masses, averaged over each edge's carriers at 300 K", "program": "The DFT code and BoltzTraP2 26.3.1"}, "notes": ["A carrier's mass is the harmonic mean over directions.", "The distance to the next band is the least at one k-point, among the states within 0.1 eV of the edge.", "Coordinates of k are in the reciprocal axes of the conventional cell.", "The remaining notes are on the crystal's structure and ground state.", "In our tests on compounds of Rh, Ir, Pd, Pt or Au with oxygen or a halogen, the gap in r²SCAN was typically 30 to 50% narrower than HSE06's, which may itself be too wide."], "caution": "Some of these results are doubtful; see the notes after them.", "structure": {"cell": {"a": 8.093, "c": 23.082}, "sites": [["K", "3a", 0, 0, 0], ["K", "3b", 0, 0, 0.5], ["Pd", "6c", 0, 0, 0.1448], ["Pd", "6c", 0, 0, 0.3466], ["P", "18f", 0.0011, 0.2853, 0.2506], ["O", "18f", 0.0125, 0.2119, 0.1906], ["O", "18f", 0.0473, 0.8361, 0.09], ["O", "18f", 0.0991, 0.8724, 0.4004], ["O", "18f", 0.1003, 0.8675, 0.7018]], "relaxed_in": "r²SCAN", "starting_structure": "a guess, made by putting other elements into another crystal's structure, and relaxing or resizing it with learned potentials"}, "values": {"electron_mass_mₑ": 3.8, "electron_masses_by_direction_mₑ": {"in the ab plane": 3.8, "along c": 3.9}, "electron_density_of_states_mass_mₑ": 11, "effective_density_of_conduction_states_at_300_K_per_cm3": 9e+20, "conduction_bottom_at": "near k = (0, 0.27, 0.53)", "distance_to_the_next_conduction_band_eV": 0.0, "hole_mass_mₑ": 6.0, "hole_masses_by_direction_mₑ": {"in the ab plane": 5.5, "along c": 7.4}, "hole_density_of_states_mass_mₑ": 12, "effective_density_of_valence_states_at_300_K_per_cm3": 1e+21, "valence_top_at": "zone-boundary point k = (0.5, 0, 0.5)", "distance_to_the_next_valence_band_eV": 0.0}, "ground_state": {"method": "r²SCAN", "program": "dft", "energy_above_hull_meV_per_atom": 2, "magnetic_order": "none"}, "notes_on_the_results": {"notes": ["The gap of these bands, 1.64 eV, is well under HSE06's with spin–orbit coupling, 2.89, so their edges may be other states than the real ones, or have other shapes."], "on_the_method": {"known_error": "We have no test on bands as narrow as its electrons' and holes', whose masses depend strongly on the functional, and whose real carriers often hop as small polarons."}}, "run_times": {"this_property": ["r²SCAN single point with band energies, 5 runs (36 atoms, 25 k-points): from 14 s (bands at 23 k-points) to 1.9 min (bands at 320 k-points) on 16 vCPUs (Intel Xeon), summing to 6.0 min.", "r²SCAN single point with band energies (36 atoms, 25 k-points, bands at 2 k-points): 28 s on 4 vCPUs (Intel Xeon).", "BoltzTraP2, band interpolation and Boltzmann transport (36 atoms, 14 bands, 442 irreducible k-points): 8 s on 4 vCPUs (AMD EPYC).", "Together these used 98 vCPU-minutes."]}}